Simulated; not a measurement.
{"series": "The slip by 1/6[1 1 -2] on (1 1 1), in the glide set in zinc-blende InP, by free carriers", "what_changes": "the free carriers", "about": "These values are gathered from the members' own records, and the series may have further members that aren't given here. A pair of members is compared in the methods that have both. The methods disagree on it if two put it in opposite orders, each by more than any stated margin, and it's otherwise too close to tell if one is within that margin. Signs are counted likewise. A percentage is null where the mean size is within the margin. Agreement between methods doesn't show that they're right.", "quantities": [{"quantity": "the highest energy on the straight path, in mJ/m²", "methods_and_checks": [{"for": ["10×10²⁰ free electrons per cm³", "2×10²⁰ free electrons per cm³", "2×10²⁰ free holes per cm³", "10×10²⁰ free holes per cm³"], "about": "r²SCAN relaxed a member in the DFT code, with plane waves and PAW, and any other functional is a single point on that structure, scaled to its own volume but for HSE06 and TASK. The carriers have a uniform background of opposite charge in place of dopants, in the neutral crystal's lattice. The smearing weakens their binding, and a deep level can draw only on the carriers of this short cell. The energy of slip hasn't been checked against measurements. The effect of strain or of carriers hasn't been checked against measurements."}, {"for": ["none"], "about": "r²SCAN relaxed a member in the DFT code, with plane waves and PAW, and any other functional is a single point on that structure, scaled to its own volume but for HSE06 and TASK. The energy of slip hasn't been checked against measurements."}], "members": [{"member": "10×10²⁰ free electrons per cm³", "r2SCAN": 1082.0, "HSE06": 1090.0, "PBEsol": 1085.0, "LDA": 1144.0}, {"member": "2×10²⁰ free electrons per cm³", "r2SCAN": 1104.0, "HSE06": 1110.0, "PBEsol": 1104.0, "LDA": 1165.0}, {"member": "none", "r2SCAN": 1105.0, "HSE06": 1111.0, "PBEsol": 1105.0, "LDA": 1166.0}, {"member": "2×10²⁰ free holes per cm³", "r2SCAN": 1053.0, "HSE06": 1055.0, "PBEsol": 1054.0, "LDA": 1115.0}, {"member": "10×10²⁰ free holes per cm³", "r2SCAN": 925.0, "HSE06": 891.0, "PBEsol": 929.0, "LDA": 992.0}], "agreement": {"margin": 5.0, "all methods": {"on_each_member's_sign": {"agree": 5, "disagree": 0}, "on_each_pair's_order": {"agree": 9, "disagree": 0, "too_close_to_tell": 1}}, "HSE06 against r2SCAN": {"on_each_member's_sign": {"agree": 5, "disagree": 0}, "on_each_pair's_order": {"agree": 9, "disagree": 0, "too_close_to_tell": 1}, "mean_difference": -2.4, "mean_absolute_difference_as_percent_of_the_mean_size": 1.1, "mean_absolute_difference_in_changes_between_members_as_percent_of_their_mean_size": 21.4}, "PBEsol against r2SCAN": {"on_each_member's_sign": {"agree": 5, "disagree": 0}, "on_each_pair's_order": {"agree": 9, "disagree": 0, "too_close_to_tell": 1}, "mean_difference": 1.6, "mean_absolute_difference_as_percent_of_the_mean_size": 0.2, "mean_absolute_difference_in_changes_between_members_as_percent_of_their_mean_size": 2.7}, "LDA against r2SCAN": {"on_each_member's_sign": {"agree": 5, "disagree": 0}, "on_each_pair's_order": {"agree": 9, "disagree": 0, "too_close_to_tell": 1}, "mean_difference": 62.6, "mean_absolute_difference_as_percent_of_the_mean_size": 5.9, "mean_absolute_difference_in_changes_between_members_as_percent_of_their_mean_size": 3.2}}}]}